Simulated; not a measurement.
{"material": "R-3m Sr₂NBr(10-14) on Cmce BaB₂Se₆(001)", "family": "junctions of semiconductors and insulators", "design": {"substrate": "BaB2Se6", "film": "Sr2NBr", "fit": 1}, "method": "One abrupt interface between two stoichiometric slabs in vacuum, at 0 K, with the film strained to the substrate. Indices are on the axes of each space group's standard setting. Each crystal was relaxed beforehand in r²SCAN+rVV10 in VASP. The learned potential PET-MAD ranked its faces and endings, and with D3 chose the arrangement, and but for magnetic metals and some other magnets set the film's thinning and inner displacements and each slab's far face, which DFT holds as they are. r²SCAN+rVV10 in our DFT code (PAW, 480 eV, dipole correction) relaxed up to 6 Å on each side of the interface, and the same atoms of each slab alone, for up to three pairs of endings. The values are those of the pair with the highest work of separation less the cost of its two cuts, which is the potential's less what the bare slabs gain in DFT. Band edges are those of the unstrained bulk crystals in HSE06, plus any spin–orbit shift from r²SCAN in VASP, lined up by the atoms' potentials in each slab's middle, and followed to the interface along any field there.", "check_against_measurements": {"summary": "The valence offsets were compared with published measurements on 103 pairs, whatever face was measured, and the conduction offsets on 40, many of them derived from measured gaps. They were 0.91 and 0.93 eV off (root mean square). Half of the valence offsets were within 0.38 eV, but 19 missed by over 1 eV, and the worst by 3.9 eV. Sorted afterwards, those with a face that is said to be made neutral by a partly filled plane, or with a warning of a field, did no better than predicting no change, and those with a gap of over 6 eV were about 1.2 eV off. The work and the dipole are unchecked. About a fifth of the library was added after this comparison: most of its magnets, ordered alloys and semimetals, every crystal of over 24 atoms, and those with Pr, Nd or a noble gas.", "properties": {"valence offset": {"bar": "missed, with a mean error in a change of 0.92 eV, against a bar of 0.35 and 1.76 for predicting no change", "least_change_taken_as_resolved": "0.95 eV"}, "conduction offset": {"bar": "missed, with a mean error in a change of 0.70 eV, against a bar of 0.35 and 1.42 for predicting no change", "least_change_taken_as_resolved": "0.95 eV"}}}, "known_limit": "Our DFT code often warns that a k-mesh, which is shifted off Γ, lacks the crystal's symmetry. For 107 bulk crystals with that warning, the HSE06 gaps were within 0.1 eV of VASP's. Its effect on the slabs is untested.", "warnings": ["Nothing tests how far the two crystals would react in time, or whether this interface could be grown. Other faces, endings or oxygen contents can give very different values."], "caution": "Some of these results are doubtful; see the notes after them.", "substrate": {"formula": "BaB2Se6", "space_group": "Cmce", "lattice_lengths_A": [11.283, 7.697, 10.299], "face": "(001)", "cells_in_the_ending": 1, "outer_planes_before_relaxing": "Se, Se₂ at 0.5 Å, BaB₂ at 1.4 Å, Se₂ at 2.4 Å", "on_the_relaxed_bare_face": "each element's outermost atom lies at a depth of 0.0 Å for Se, 1.4 Å for B and 1.7 Å for Ba", "hse06_gap_eV": 2.59, "r2scan_rvv10_gap_without_spin_orbit_coupling_eV": 1.95, "spin_orbit_coupling_included": true, "bare_ionisation_energy_eV": 6.03, "bare_electron_affinity_eV": 3.44}, "film": {"formula": "Sr2NBr", "space_group": "R-3m", "lattice_lengths_A": [3.923, 3.923, 21.849], "face": "(10-14)", "cells_in_the_ending": 1, "outer_planes_before_relaxing": "SrNBr, Sr at 0.5 Å, SrNBr at 3.1 Å", "on_the_relaxed_bare_face": "each element's outermost atom lies at a depth of 0.0 Å for Br, 0.1 Å for Sr and 0.5 Å for N", "note": "The lattice lengths are the unstrained crystal's, and the bare levels the strained film's.", "hse06_gap_eV": 2.88, "r2scan_rvv10_gap_without_spin_orbit_coupling_eV": 2.2, "spin_orbit_coupling_included": true, "bare_ionisation_energy_eV": 3.67, "bare_electron_affinity_eV": 0.8}, "fit": "4 cells of Sr₂NBr(10-14) on 3 of BaB₂Se₆(001), with [1-210] along [010], in 130.3 Å² and 220 atoms; the film is strained by −1.3% and −1.9% in the plane and +1.0% along its normal", "values": {"valence_offset_eV": 1.2, "conduction_offset_eV": 1.49, "work_of_separation_J_per_m2": 0.45, "shortest_distance_across_A": 1.96, "interface_dipole_eV": -1.16, "alignment": "staggered (type II), with the lower conduction edge in BaB₂Se₆ and the higher valence edge in Sr₂NBr"}, "standard_errors": {}, "definitions": {"valence_offset_eV": "The film's valence edge less the substrate's.", "conduction_offset_eV": "The film's conduction edge less the substrate's.", "work_of_separation_J_per_m2": "The energy to part the interface into two relaxed slabs, with the film still strained.", "shortest_distance_across_A": "The shortest distance between an atom of the substrate and one of the film.", "interface_dipole_eV": "How far joining raises the film's levels against the substrate's, from where a common vacuum level puts them."}, "search": ["the learned potential PET-MAD, with D3's dispersion, relaxed 32 placings, and has a work of separation of 0.50 J/m² for this one", "BaB₂Se₆ ends, before relaxing and in one cell of its face, in Se, Se₂ at 0.5 Å, BaB₂ at 1.4 Å, Se₂ at 2.4 Å", "Sr₂NBr ends, before relaxing and in one cell of its face, in SrNBr, Sr at 0.5 Å, SrNBr at 3.1 Å"], "other_endings": [], "bonding": "shortest distance across 1.96 Å (N–Se, the film's atom first); contacts within 1.17 times their covalent radii and 0.7 Å of both atoms' shortest: N–Se 0.8 per nm² at 1.96 Å, Sr–Se 5.4 per nm² at 3.08–3.67 Å", "structure": {"cell_A": [[-4.338, 6.359, 0.0], [-11.813, -12.717, 0.0], [0.0, 0.0, 53.76]], "symbols": "Se Se Se Ba B B Se Se Se Se Se Se Ba B B Se Se Se Se Se Se Ba B B Se Se Se Se Se Se Ba B B Se Se Se Se Se Se Ba B B Se Se Se Se Se Se Ba B B Se Se Se Se Se Se Ba B B Se Se Se Se Se Se Ba B B Se Se Se Se Se Se Ba B B Se Se Se Se Se Se Ba B B Se Se Se Se Se Se Ba B B Se Se Se Se Se Se Ba B B Se Se Se Sr N Br Sr Sr N Br Sr Sr N Br Sr Sr N Br Sr Sr N Br Sr Sr N Br Sr Sr N Br Sr Sr N Br Sr Sr N Br Sr Sr N Br Sr Sr N Br Sr Sr N Br Sr Sr N Br Sr Sr N Br Sr Sr N Br Sr Sr N Br Sr Sr N Br Sr Sr N Br Sr Sr N Br Sr Sr N Br Sr Sr N Br Sr Sr N Br Sr Sr N Br Sr Sr N Br Sr Sr N Br Sr Sr N Br Sr Sr N Br Sr Sr N Br Sr", "substrate_atoms": 108, "positions_from_the_learned_potential_A": [[-5.19, -2.42, 7.42], [-5.61, -5.6, 7.78], [-6.4, 3.17, 7.77], [-9.34, -6.34, 9.15], [-3.65, -2.41, 8.78], [-5.75, -3.84, 8.78], [-3.38, -0.62, 9.71], [-7.52, -3.45, 9.7], [-4.34, -3.65, 10.31], [-6.39, -0.64, 12.54], [-8.17, -3.85, 13.01], [-2.75, -0.15, 13.01], [-4.66, -3.18, 13.98], [-1.06, -0.72, 13.98], [-8.26, -5.64, 13.98], [-5.49, 3.85, 14.95], [-6.57, -6.2, 14.95], [-7.27, 0.64, 15.42], [-5.1, -2.54, 17.69], [-5.81, -5.69, 18.16], [-6.25, 3.33, 18.16], [-9.32, -6.36, 19.13], [-3.6, -2.46, 19.13], [-5.72, -3.9, 19.13], [-3.51, -0.67, 20.1], [-7.41, -3.33, 20.1], [-4.22, -3.82, 20.57], [-6.57, -0.35, 22.83], [-8.16, -3.74, 23.42], [-2.97, -0.39, 23.54], [-4.86, -3.15, 23.81], [-1.15, -0.66, 24.41], [-8.39, -5.48, 24.45], [-5.13, 4.01, 25.52], [-6.73, -6.16, 25.48], [-7.56, 0.91, 25.6], [-2.69, 3.94, 7.42], [-3.11, 0.76, 7.78], [-11.39, -9.54, 7.77], [-6.85, 0.02, 9.15], [-12.97, -8.77, 8.78], [-3.26, 2.52, 8.78], [-12.7, -6.98, 9.71], [-5.03, 2.91, 9.7], [-1.85, 2.71, 10.31], [-3.9, 5.71, 12.54], [-5.68, 2.51, 13.01], [-12.07, -6.51, 13.01], [-2.17, 3.18, 13.98], [-10.38, -7.08, 13.98], [-5.77, 0.72, 13.98], [-10.47, -8.86, 14.95], [-4.08, 0.15, 14.95], [-0.44, 0.64, 15.42], [-2.61, 3.82, 17.69], [-3.32, 0.67, 18.16], [-11.23, -9.38, 18.16], [-6.83, 0.0, 19.13], [-12.92, -8.82, 19.13], [-3.23, 2.46, 19.13], [-12.83, -7.03, 20.1], [-4.92, 3.02, 20.1], [-1.73, 2.54, 20.57], [-4.17, 5.93, 22.79], [-5.47, 2.59, 23.58], [-12.25, -6.56, 23.39], [-14.03, -9.39, 23.74], [-10.52, -6.97, 24.39], [-5.85, 0.79, 24.43], [-10.43, -8.78, 25.35], [-4.35, -0.15, 25.47], [-12.47, -11.72, 25.53], [-12.02, -2.42, 7.42], [-12.44, -5.6, 7.78], [-8.9, -3.19, 7.77], [-0.02, 0.02, 9.15], [-10.48, -2.41, 8.78], [-12.58, -3.84, 8.78], [-10.21, -0.62, 9.71], [-10.01, -9.8, 9.7], [-11.17, -3.65, 10.31], [-8.88, -7.0, 12.54], [-10.66, -10.21, 13.01], [-9.58, -0.15, 13.01], [-11.49, -3.18, 13.98], [-7.89, -0.72, 13.98], [-15.09, -5.64, 13.98], [-7.98, -2.51, 14.95], [-13.4, -6.2, 14.95], [-9.76, -5.71, 15.42], [-11.93, -2.54, 17.69], [-12.64, -5.69, 18.16], [-8.74, -3.02, 18.16], [0.0, 0.0, 19.13], [-10.43, -2.46, 19.13], [-12.55, -3.9, 19.13], [-10.34, -0.67, 20.1], [-9.9, -9.69, 20.1], [-11.05, -3.82, 20.57], [-9.04, -6.78, 22.94], [-10.54, -10.02, 23.3], [-9.89, -0.19, 23.36], [-11.57, -3.08, 23.88], [-8.08, -0.53, 24.23], [-15.24, -5.46, 24.19], [-8.01, -2.28, 25.3], [-13.67, -6.2, 25.28], [-10.01, -5.47, 25.71], [-4.63, -1.45, 46.31], [-2.28, -2.17, 45.89], [-5.72, -4.52, 46.34], [-1.91, 0.41, 45.85], [-2.12, -2.06, 43.41], [-1.77, 0.51, 43.21], [-5.31, -1.9, 43.22], [-6.28, -4.9, 42.99], [-1.72, 0.54, 40.57], [-6.21, -4.85, 40.32], [-2.72, -2.46, 40.31], [-5.88, -2.29, 40.05], [-6.16, -4.82, 37.66], [-5.83, -2.26, 37.4], [-2.34, 0.13, 37.4], [-3.34, -2.88, 37.14], [-5.78, -2.23, 34.75], [-3.29, -2.85, 34.49], [-6.78, -5.23, 34.49], [-2.96, -0.29, 34.22], [-3.21, -2.79, 31.76], [-2.89, -0.26, 31.64], [-6.38, -2.64, 31.59], [-4.74, 5.48, 31.36], [-2.74, -0.15, 28.75], [-9.41, -2.36, 28.91], [-3.81, -3.18, 28.55], [-7.06, -3.09, 28.38], [-9.45, -9.39, 46.31], [-11.44, -3.76, 45.89], [-14.88, -6.11, 46.34], [-11.07, -1.18, 45.85], [-11.28, -3.65, 43.41], [-10.93, -1.08, 43.21], [-10.13, -9.85, 43.22], [-15.44, -6.49, 42.99], [-10.88, -1.05, 40.57], [-15.37, -6.44, 40.32], [-11.88, -4.05, 40.31], [-10.71, -10.24, 40.05], [-15.32, -6.41, 37.66], [-10.66, -10.21, 37.4], [-11.5, -1.46, 37.4], [-12.5, -4.47, 37.14], [-10.6, -10.18, 34.75], [-12.45, -4.44, 34.49], [-4.13, 5.89, 34.49], [-7.78, -8.24, 34.22], [-12.37, -4.39, 31.79], [-7.72, -8.2, 31.63], [-11.2, -10.58, 31.62], [-9.55, -2.45, 31.36], [-7.58, -8.11, 28.82], [-2.41, 2.41, 28.88], [-12.95, -4.76, 28.64], [-11.82, -11.01, 28.49], [-6.8, 1.73, 46.31], [-4.45, 1.01, 45.89], [-7.89, -1.34, 46.34], [-4.08, 3.59, 45.85], [-4.29, 1.12, 43.41], [-3.94, 3.69, 43.21], [-7.47, 1.28, 43.22], [-8.45, -1.72, 42.99], [-3.88, 3.72, 40.57], [-8.38, -1.67, 40.32], [-4.89, 0.72, 40.31], [-8.05, 0.89, 40.05], [-8.33, -1.64, 37.66], [-8.0, 0.92, 37.4], [-4.51, 3.31, 37.4], [-5.51, 0.3, 37.14], [-7.95, 0.94, 34.75], [-5.46, 0.33, 34.49], [-8.95, -2.05, 34.49], [-5.13, 2.89, 34.22], [-5.37, 0.37, 31.81], [-5.08, 2.92, 31.62], [-8.55, 0.56, 31.58], [-2.56, 2.3, 31.35], [-4.95, 2.99, 28.87], [-7.24, -5.55, 28.88], [-5.94, -0.06, 28.75], [-9.18, 0.09, 28.37], [-11.62, -6.21, 46.31], [-9.27, -6.94, 45.89], [-12.72, -9.29, 46.34], [-8.9, -4.36, 45.85], [-9.12, -6.83, 43.41], [-8.76, -4.26, 43.21], [-12.3, -6.67, 43.22], [-13.27, -9.67, 42.99], [-8.71, -4.23, 40.57], [-13.2, -9.62, 40.32], [-9.71, -7.23, 40.31], [-12.88, -7.06, 40.05], [-13.15, -9.59, 37.66], [-12.82, -7.03, 37.4], [-9.33, -4.64, 37.4], [-10.33, -7.65, 37.14], [-12.77, -7.0, 34.75], [-10.28, -7.62, 34.49], [-1.96, 2.71, 34.49], [-9.95, -5.06, 34.22], [-10.2, -7.57, 31.8], [-9.89, -5.03, 31.63], [-13.37, -7.4, 31.59], [-7.37, -5.65, 31.36], [-9.77, -4.94, 28.91], [-4.58, 5.56, 28.91], [-10.82, -7.95, 28.7], [-14.06, -7.87, 28.34]], "relaxed_positions_A": [[-5.19, -2.42, 7.42], [-5.61, -5.6, 7.78], [-6.4, 3.17, 7.77], [-9.34, -6.34, 9.15], [-3.65, -2.41, 8.78], [-5.75, -3.84, 8.78], [-3.38, -0.62, 9.71], [-7.52, -3.45, 9.7], [-4.34, -3.65, 10.31], [-6.39, -0.64, 12.54], [-8.17, -3.85, 13.01], [-2.75, -0.15, 13.01], [-4.66, -3.18, 13.98], [-1.06, -0.72, 13.98], [-8.26, -5.64, 13.98], [-5.49, 3.85, 14.95], [-6.57, -6.2, 14.95], [-7.27, 0.64, 15.42], [-5.1, -2.54, 17.69], [-5.81, -5.69, 18.16], [-6.25, 3.33, 18.16], [-9.32, -6.36, 19.13], [-3.6, -2.46, 19.13], [-5.72, -3.9, 19.13], [-3.51, -0.67, 20.1], [-7.41, -3.33, 20.1], [-4.22, -3.82, 20.57], [-6.49, -0.37, 22.75], [-8.17, -3.87, 23.76], [-2.93, -0.44, 23.47], [-4.92, -3.23, 23.86], [-1.12, -0.69, 24.35], [-8.47, -5.43, 25.03], [-5.1, 4.0, 25.5], [-6.97, -5.79, 26.5], [-7.47, 0.96, 25.51], [-2.69, 3.94, 7.42], [-3.11, 0.76, 7.78], [-11.39, -9.54, 7.77], [-6.85, 0.02, 9.15], [-12.97, -8.77, 8.78], [-3.26, 2.52, 8.78], [-12.7, -6.98, 9.71], [-5.03, 2.91, 9.7], [-1.85, 2.71, 10.31], [-3.9, 5.71, 12.54], [-5.68, 2.51, 13.01], [-12.07, -6.51, 13.01], [-2.17, 3.18, 13.98], [-10.38, -7.08, 13.98], [-5.77, 0.72, 13.98], [-10.47, -8.86, 14.95], [-4.08, 0.15, 14.95], [-0.44, 0.64, 15.42], [-2.61, 3.82, 17.69], [-3.32, 0.67, 18.16], [-11.23, -9.38, 18.16], [-6.83, 0.0, 19.13], [-12.92, -8.82, 19.13], [-3.23, 2.46, 19.13], [-12.83, -7.03, 20.1], [-4.92, 3.02, 20.1], [-1.73, 2.54, 20.57], [-4.12, 5.92, 22.73], [-5.4, 2.59, 23.5], [-12.22, -6.53, 23.36], [-14.0, -9.36, 23.83], [-10.61, -6.95, 24.53], [-5.78, 0.78, 24.34], [-10.64, -8.81, 25.44], [-4.3, -0.16, 25.4], [-12.47, -11.74, 25.45], [-12.02, -2.42, 7.42], [-12.44, -5.6, 7.78], [-8.9, -3.19, 7.77], [-0.02, 0.02, 9.15], [-10.48, -2.41, 8.78], [-12.58, -3.84, 8.78], [-10.21, -0.62, 9.71], [-10.01, -9.8, 9.7], [-11.17, -3.65, 10.31], [-8.88, -7.0, 12.54], [-10.66, -10.21, 13.01], [-9.58, -0.15, 13.01], [-11.49, -3.18, 13.98], [-7.89, -0.72, 13.98], [-15.09, -5.64, 13.98], [-7.98, -2.51, 14.95], [-13.4, -6.2, 14.95], [-9.76, -5.71, 15.42], [-11.93, -2.54, 17.69], [-12.64, -5.69, 18.16], [-8.74, -3.02, 18.16], [0.0, 0.0, 19.13], [-10.43, -2.46, 19.13], [-12.55, -3.9, 19.13], [-10.34, -0.67, 20.1], [-9.9, -9.69, 20.1], [-11.05, -3.82, 20.57], [-8.89, -6.77, 23.43], [-10.53, -9.95, 23.33], [-9.91, -0.17, 23.38], [-11.41, -3.01, 23.95], [-8.1, -0.44, 24.1], [-15.25, -5.43, 24.12], [-7.86, -2.09, 25.32], [-13.7, -6.2, 25.21], [-10.32, -5.45, 25.9], [-4.63, -1.45, 46.19], [-2.27, -2.18, 45.76], [-5.72, -4.53, 46.22], [-1.9, 0.4, 45.73], [-2.12, -2.07, 43.28], [-1.77, 0.5, 43.09], [-5.3, -1.91, 43.1], [-6.27, -4.91, 42.87], [-1.71, 0.53, 40.45], [-6.21, -4.86, 40.19], [-2.71, -2.47, 40.19], [-5.88, -2.29, 39.93], [-6.15, -4.83, 37.54], [-5.83, -2.27, 37.28], [-2.33, 0.12, 37.27], [-3.33, -2.89, 37.01], [-5.78, -2.24, 34.62], [-3.28, -2.86, 34.37], [-6.78, -5.24, 34.36], [-2.95, -0.3, 34.1], [-3.22, -2.81, 31.67], [-2.91, -0.28, 31.47], [-6.4, -2.69, 31.4], [-4.74, 5.45, 31.26], [-2.76, -0.19, 28.74], [-9.41, -2.38, 28.84], [-3.86, -3.24, 28.45], [-7.07, -3.06, 28.22], [-9.45, -9.4, 46.19], [-11.43, -3.77, 45.76], [-14.88, -6.12, 46.22], [-11.06, -1.18, 45.73], [-11.28, -3.66, 43.28], [-10.93, -1.09, 43.09], [-10.12, -9.86, 43.1], [-15.43, -6.5, 42.87], [-10.87, -1.06, 40.45], [-15.37, -6.44, 40.19], [-11.87, -4.06, 40.19], [-10.7, -10.24, 39.93], [-15.31, -6.42, 37.54], [-10.65, -10.22, 37.28], [-11.49, -1.47, 37.27], [-12.49, -4.48, 37.01], [-10.6, -10.19, 34.62], [-12.44, -4.45, 34.37], [-4.13, 5.89, 34.36], [-7.78, -8.25, 34.1], [-12.4, -4.4, 31.72], [-7.72, -8.17, 31.41], [-11.2, -10.6, 31.49], [-9.53, -2.45, 31.3], [-7.61, -8.21, 28.75], [-2.42, 2.39, 28.79], [-13.01, -4.77, 28.55], [-11.86, -11.02, 28.39], [-6.79, 1.73, 46.19], [-4.44, 1.0, 45.76], [-7.89, -1.35, 46.22], [-4.07, 3.58, 45.73], [-4.29, 1.11, 43.28], [-3.94, 3.68, 43.09], [-7.47, 1.27, 43.1], [-8.44, -1.73, 42.87], [-3.88, 3.71, 40.45], [-8.37, -1.68, 40.19], [-4.88, 0.71, 40.19], [-8.05, 0.88, 39.93], [-8.32, -1.65, 37.54], [-8.0, 0.91, 37.28], [-4.5, 3.3, 37.27], [-5.5, 0.29, 37.01], [-7.94, 0.94, 34.62], [-5.45, 0.32, 34.37], [-8.95, -2.06, 34.36], [-5.12, 2.88, 34.1], [-5.38, 0.35, 31.71], [-5.09, 2.89, 31.47], [-8.59, 0.54, 31.39], [-2.57, 2.29, 31.25], [-4.97, 2.96, 28.78], [-7.42, -5.6, 28.4], [-5.91, -0.11, 28.62], [-8.97, -0.03, 28.26], [-11.62, -6.22, 46.19], [-9.26, -6.95, 45.76], [-12.71, -9.29, 46.22], [-8.89, -4.36, 45.73], [-9.11, -6.84, 43.28], [-8.76, -4.27, 43.09], [-12.29, -6.68, 43.1], [-13.26, -9.68, 42.87], [-8.7, -4.24, 40.45], [-13.2, -9.62, 40.19], [-9.7, -7.24, 40.19], [-12.87, -7.06, 39.93], [-13.14, -9.6, 37.54], [-12.82, -7.04, 37.28], [-9.33, -4.65, 37.27], [-10.32, -7.66, 37.01], [-12.77, -7.01, 34.62], [-10.27, -7.63, 34.37], [-1.96, 2.71, 34.36], [-9.94, -5.07, 34.1], [-10.24, -7.6, 31.72], [-9.86, -5.05, 31.47], [-13.38, -7.39, 31.44], [-7.41, -5.67, 31.2], [-9.93, -4.93, 28.9], [-4.6, 5.52, 28.8], [-10.82, -7.97, 28.64], [-14.06, -7.89, 28.26]], "largest_force_eV_per_A": 0.021}, "notes_on_the_results": {"warnings": ["The joined cell has rearranged, moving an atom of Se in BaB₂Se₆ by 1.4 Å, and another search could end elsewhere."]}, "run_times": ["structure search with the learned potential PET-MAD and D3 (220 atoms): 499 s on 16 vCPUs (AMD EPYC).", "r²SCAN+rVV10 potentials and edges of a bulk crystal in our DFT code, 2 runs (4 to 18 atoms): 6 to 7 s each on 16 vCPUs (AMD EPYC, Intel Xeon).", "HSE06 band edges of a bulk crystal in our DFT code, 2 runs (4 to 18 atoms): 7 to 23 s each on 16 vCPUs (AMD EPYC, Intel Xeon).", "r²SCAN+rVV10 relaxation of a slab in our DFT code, 3 runs (108 to 220 atoms): 200 to 2,296 s each on 16 vCPUs (Intel Xeon).", "r²SCAN+rVV10 single point of a slab in our DFT code, 3 runs (108 to 220 atoms): 222 to 717 s each on 16 vCPUs (Intel Xeon)."]}